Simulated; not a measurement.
{"formula": "Cs3AsO3", "space_group": "P2_13", "property": "Bader charges", "method": {"name": "r²SCAN+rVV10, with Bader's analysis of the density", "program": "our DFT code", "known_error": "In our tests on over 100 crystals, our DFT code's and VASP's mean charges of an element differed by 0.01 e in the median, and by about 0.3 e at most, in perchlorates, where our DFT code's match a calculation with all the electrons."}, "notes": ["A Bader charge is not an oxidation state: in a salt it's usually smaller, and in an alloy it also counts how the atoms share the space.", "Our own script averages the atoms' charges, and gives any maximum of the density on a bond between two like atoms of a non-metal or metalloid to those atoms.", "The remaining notes are on the crystal's structure and ground state.", "The gap in r²SCAN+rVV10 is typically 20 to 30% too narrow, by our tests."], "structure": {"cell": {"a": 8.908}, "sites": [["Cs", "4a", 0.018, 0.018, 0.018], ["Cs", "4a", 0.2692, 0.2692, 0.2692], ["Cs", "4a", 0.7725, 0.7725, 0.7725], ["As", "4a", 0.4972, 0.4972, 0.4972], ["O", "12b", 0.0056, 0.1976, 0.468]], "relaxed_in": "r²SCAN+rVV10", "starting_structure": "a guess, made by putting other elements into another crystal's structure, and relaxing or resizing it with learned potentials"}, "values": {"mean_charges_e": {"Cs": 0.82, "As": 1.55, "O": -1.34}, "mean_basin_volumes_Å3": {"Cs": 34.6, "As": 22.5, "O": 16.8}}, "ground_state": {"method": "r²SCAN+rVV10", "program": "our DFT code", "energy_above_hull_meV_per_atom": 0, "magnetic_order": "none"}, "run_times": {"this_property": ["Our DFT code, r²SCAN+rVV10 single point with Bader charges (28 atoms, 54 k-points): 27 s on 16 vCPUs (Intel Xeon)."]}}